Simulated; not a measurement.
{"reaction": "WHCl5 + H2 → WH2Cl4 + HCl", "what": "Hydrogenolysis in the gas: one H of H2 takes the place of Cl on W, and that leaves with the other.", "about": "One reaction of two uncharged molecules in the gas. The first is a precursor for atomic layer or chemical vapour deposition, a fragment of one or the product of its earlier exchanges, and the other a co-reactant, etchant, by-product or radical that it may meet. Such reactions run where doses overlap, and are only analogues of those on a surface. The reaction was listed by rule, so the same pair may react faster in another way, and its molecules may never have been made. Each is taken as a monomer, though some, such as BH3 and many of Al's, dimerise. Formulas show which atoms are joined, and no multiple bonds.", "method": {"program": "PySCF 2.15.1, in Gaussian basis sets with density fitting. Elements beyond Kr have scalar-relativistic core potentials, and lighter ones no relativity.", "search": "The learned potential OrbMol-v2 searched each molecule's shapes, conformers and spins. It sought the path from random guesses with the bonds half made, and by drawing the free molecules together, and followed each saddle down on both sides. Isomers of one complex are taken to interconvert freely.", "structures": "The lowest few forms of each molecule and the lowest path's saddles were relaxed in ωB97X-D3(BJ), in def2-TZVP with def2-SVP on C and H. So were that path's intermediates, and the reactants' complex and the deepest one where the potential binds them by over 34 kJ/mol, in one whole spin. That functional also gave the harmonic vibrations (by finite differences), the dipoles, the Mayer bond orders and the Hirshfeld charges, whose free atoms are spherical, spin-restricted Hartree–Fock ones.", "energies": "Single points on those structures in def2-TZVPD, with no counterpoise correction. ωB97M-V is the main method, and each molecule has the spin that is lowest in it. Open shells are unrestricted, and so is a singlet saddle, pair's complex or molecule with a partly filled d shell, where ωB97X-D3(BJ) finds that lower. Those states were tested for stability only in that functional, from which the others start. The d⁰ molecules of Cr, Ru and Os were tested too, unless a doubt says otherwise, but are taken as open shells only where all four functionals prefer that by 8 kJ/mol or more, since exact exchange favours it. Other singlet molecules are restricted and untested. r²SCAN has no exact exchange, and usually puts barriers too low. Spin–orbit coupling is left out, but for the levels of free O, OH and halogen atoms, which are from separate first-order PBE0 runs in our DFT code.", "CCSD(T)": "On restricted Hartree–Fock orbitals with a frozen core, in def2-TZVPP, plus MP2's change on going to def2-QZVPP. It isn't extrapolated to a complete basis. Transition metals' outer s and p shells, and the d shells of Ga to Br and In to I, are correlated in these valence bases with no counterpoise correction, which overbinds their saddles and complexes (by up to 26 kJ/mol, or 39%, in a few tests in MP2).", "thermal_terms": "Ideal gases at 1 bar, of rigid rotors with unscaled harmonic vibrations, each in one conformer. The entropy of modes under about 100 cm⁻¹ is damped by Grimme's formula. All the methods share these terms.", "rates": "Transition-state theory from the free reactants over each saddle, with Eckart's tunnelling. That is in series with their meeting, as hard spheres 5 Å across, and with the products' parting, by detailed balance with such a meeting (or for a single product, with its falling apart at kT/h). They're forward rates, in the limit of high pressure, with any complex in a steady state. An error of 10 kJ/mol changes one eightfold at 300 °C. The shared entropies' error can be tenfold too, and isn't in the spread."}, "known_errors": ["Against measurements on small molecules, ωB97M-V missed three of our five marks. Its reaction enthalpies are off by 7 kJ/mol on average (8%) in 27 cases with no transition metal, which passed, and by 20 (24%) in 14 with one, which missed. Its 16 rates of abstraction are off threefold on average, which passed. Its 12 other rates are off twentyfold, and their changes between like cases by 106%, which missed. The worst are its only two of transition metals: Ti(NMe2)4 with NH3 is ten million times too slow, for no known reason, and Fe(CO)4 with H2, which changes spin, 20,000 times too fast. Its 20 activation energies are off by 7 kJ/mol (42%), which missed. In that order CCSD(T), which lacks that Ti case, is off by 6%, 16%, elevenfold, eightfold and 21%. Four more cases have no calculated rate. Nearly all the rates are of silanes and germanes, and none is of Mo, W, Ru, Rh or Ir, nor of an exchange between centres, a silylation, an addition to an oxo or a transfer of O.", "In 47 random cases with a rate, most of them small, a separate search from other random starts gave one over ten times higher in 1 (2%), by 300,000 times, and over ten times lower in 2.", "DFT refines only the potential's lowest saddle for a stage, unless that fails. "], "molecules": {"WHCl5": {"spin": "singlet", "reacting_bonds": ["W–Cl 2.28 Å, order 1.12"], "charges_e": ["W +0.53"], "dipole_D": 0.9, "symmetry_number": 1}, "H2": {"spin": "singlet", "reacting_bonds": ["H–H 0.76 Å, order 1.00"], "dipole_D": 0.0, "symmetry_number": 2}, "WH2Cl4": {"spin": "singlet", "reacting_bonds": ["W–H 1.66 Å, order 0.90"], "charges_e": ["W +0.48"], "dipole_D": 0.08, "symmetry_number": 2}, "HCl": {"spin": "singlet", "reacting_bonds": ["H–Cl 1.28 Å, order 0.99"], "dipole_D": 1.26, "symmetry_number": 1}}, "reaction_enthalpy_at_298_K_kJ_mol": {"ωB97M-V": 13.8, "PW6B95-D3(BJ)": 28.1, "PBE0-D3(BJ)": 22.8, "r²SCAN-D4": 35.5, "CCSD(T)": 13.4, "range": "22.1 kJ/mol, 97% of their mean size", "signs": "agree"}, "of_which_zero_point_kJ_mol": 7.9, "reaction_entropy_at_298_K_J_mol_K": 24.8, "ωB97M-V_reaction_free_energy_at_1_bar_kJ_mol": {"100 °C": 4.6, "200 °C": 2.3, "300 °C": 0.3, "400 °C": -1.5}, "paths": [{"whole_spin": "singlet", "tries": 192, "path": "The lowest found. A lower one may exist.", "stages": [{"saddle_between": "the reactants' complex and the products' complex, by descents in DFT", "imaginary_mode_cm-1": "819i", "enthalpy_over_the_free_reactants_at_298_K_kJ_mol": {"ωB97M-V": 86.6, "PW6B95-D3(BJ)": 89.8, "PBE0-D3(BJ)": 77.1, "r²SCAN-D4": 79.3, "CCSD(T)": 88.3, "range": "12.7 kJ/mol, 15% of their mean size", "signs": "agree"}, "of_which_zero_point_kJ_mol": 9.5, "entropy_at_298_K_J_mol_K": -120.6, "parting": ["W–Cl 2.61 Å, order 0.55", "H–H 1.07 Å, order 0.30"], "forming": ["W–H 1.82 Å, order 0.57", "H–Cl 1.50 Å, order 0.52"], "other_bonds_between_the_two": ["W–H 2.09 Å, order 0.14"], "charge_on_the_first_reactants_atoms_e": -0.06, "structure_Å": "W 0.00 0.00 0.00; Cl 0.54 1.00 -1.98; Cl -0.91 -0.34 2.07; Cl 2.14 0.47 0.66; Cl -2.31 1.15 -0.38; Cl -1.00 -1.72 -1.11; H 0.70 -1.38 0.57; H -0.11 1.69 0.65; H -1.11 1.75 0.28"}]}], "rates": {"°C": [100, 200, 300, 400], "log10_rate_constant_cm3_per_molecule_and_s": {"ωB97M-V": [-24.6, -22.0, -20.3, -19.0], "PW6B95-D3(BJ)": [-25.1, -22.4, -20.5, -19.3], "PBE0-D3(BJ)": [-23.3, -20.9, -19.4, -18.3], "r²SCAN-D4": [-23.6, -21.2, -19.6, -18.4], "CCSD(T)": [-24.9, -22.2, -20.4, -19.1], "range": [1.8, 1.5, 1.1, 1.0]}, "ωB97M-V_log10_chance_per_collision": [-15.8, -13.2, -11.5, -10.3], "ωB97M-V_limited_at_300_°C_by": "a saddle", "ωB97M-V_tunnelling_factor_at_the_highest_saddle": [1.6, 1.3, 1.2, 1.1]}, "doubts": ["Some of these results are doubtful; see the notes after them."], "notes_on_the_results": {"doubts": ["DFT didn't confirm the potential's lowest saddle for a stage of the singlet path, so the one given is from its next, which was up to 39 kJ/mol higher."]}, "run_times": ["search over shapes, conformers and spins, with the learned potential OrbMol-v2, 4 runs (2 to 7 atoms): 10 to 24 s each on 4 vCPUs (AMD EPYC, Intel Xeon).", "ωB97X-D3(BJ) relaxations and vibrations, and single points in four functionals, in PySCF, 3 runs (7 atoms): 395 to 561 s each on 8 vCPUs (AMD EPYC).", "ωB97X-D3(BJ) relaxations and vibrations, and single points in four functionals, in PySCF, 2 runs (2 atoms): 8 s each on 4 vCPUs (AMD EPYC).", "search for a reaction's path, with the learned potential OrbMol-v2, 2 runs (9 atoms): 186 to 223 s each on 16 vCPUs (AMD EPYC, Intel Xeon).", "ωB97X-D3(BJ) saddle search and vibrations, and single points in four functionals, in PySCF (9 atoms): 3,654 s on 8 vCPUs (AMD EPYC).", "CCSD(T) in a triple-zeta basis, and MP2 in that and a quadruple-zeta one, in PySCF, 2 runs (7 to 9 atoms): 1,155 to 1,668 s each on 16 vCPUs (AMD EPYC).", "CCSD(T) in a triple-zeta basis, and MP2 in that and a quadruple-zeta one, in PySCF, 2 runs (2 atoms): 4 s each on 4 vCPUs (AMD EPYC).", "search for forms with the ligands in other places, with the learned potential OrbMol-v2 (7 atoms): 40 s on 4 vCPUs (Intel Xeon).", "CCSD(T) in a triple-zeta basis, and MP2 in that and a quadruple-zeta one, in PySCF (7 atoms): 568 s on 8 vCPUs (AMD EPYC)."]}